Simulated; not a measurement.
{"property": "ideal tensile strength", "host": "Pt2Si", "host_structure": "ThH2-type", "load": "tension along [1 1 0]", "series": ["Ideal strengths of ThH2-type Pt2Si", "The ideal strength of ThH2-type crystals in tension along [1 1 0]"], "definition": "The crystal is stretched along [1 1 0], which is z, with its atoms and the other five stresses relaxed. The x axis is along [0 0 1]. The ideal strength is the first peak of the true stress against the engineering strain, along a path that keeps the cell's periodicity and the symmetry that the load leaves. It is an upper bound for a crystal with no defects, and real ones usually fail far below it.", "method": "r²SCAN, PBEsol and RPBE each relaxed the crystal and followed its own path, in VASP 6.6.1 (a patched build), in a cell of 3 atoms with 3,375 k-points and Methfessel–Paxton smearing of 0.2 eV. All values are from plane waves to 600 eV and the PAW datasets Pt_sv_GW and Si. Stresses were corrected for the basis's Pulay stress. An optimiser of ours relaxed whatever the load's symmetry leaves free, until what was left should change the stress by about 1% or 0.02 GPa, though a point, even the peak, can be some 6% high where the crystal is about to give way. The highest point was then nudged, within that symmetry, and relaxed again more tightly. A fall of under 2% or 0.12 GPa isn't counted as a peak. The peak is the highest calculated point, so its strain can be off by half a step, and its stress can be about 2% low. The runs had no spin, and at the highest stress a start from parallel moments found no lower state. r²SCAN's path was tested near its highest stress, and further back if it was unstable there. The test took the phonons by finite displacements (Phonopy), at the 8 wavevectors of a supercell of 24 atoms with 216 k-points, and long waves in every direction from the elastic constants under that stress. It misses instabilities at other wavevectors, and any that has healed by that strain. Wavevectors are in the conventional cell's reciprocal vectors. There is no spin–orbit coupling, zero-point motion or temperature.", "known_errors": "On the cases calculated so far, the main method missed its check against published measurements, most of them taken from abstracts or at second hand: the limit in tension should be at least the strength of the best whiskers, nanowires and sheets, and was 2.4 times that at the median of 31 axes. But it was over 10% below in 5, mostly fcc metals along [1 1 0], whose measurements are themselves doubtful. Over all, the order was right in 84% of the pairs whose measurements differ by over 30%. In a sample of cases, a finer k-mesh with less smearing moved most peaks by under 1%, but several metals' by up to 7%. Where a curve pauses, the mesh can also decide whether that pause counts as the first peak, and so change the value severalfold. Single points in a second code, our DFT code, on the same structures gave most peak stresses within 2%, and all over 1 GPa within 6%. A metal's first slope is less certain than its peak. ", "peak_stress_GPa": {"r2SCAN": 6.1, "PBEsol": 5.89, "RPBE": 5.15}, "agreement": "The methods span 0.95 GPa, or 17% of their mean size.", "strain_at_the_peak_percent": {"r2SCAN": 2.1, "PBEsol": 2.1, "RPBE": 2.1}, "how_the_path_ends": {"r2SCAN": "The stress falls steeply or the crystal gives way between the peak and a strain of 2.5%.", "PBEsol and RPBE": "The stress passes through a smooth peak."}, "earlier_instability": "In r²SCAN no tested phonon or long wave is clearly unstable at a strain of 2.1%, where the stress is 100% of its highest.", "peak_stress_over_modulus_under_this_load_r2SCAN": 0.018, "unstrained_crystal": {"space_group": "I4/mmm (139)", "conventional_cell_to_which_the_indices_refer": {"r2SCAN": {"a_ang": 3.943, "c_ang": 5.959}, "PBEsol": {"a_ang": 3.93, "c_ang": 5.944}, "RPBE": {"a_ang": 3.989, "c_ang": 6.048}}, "modulus_under_this_load_from_the_elastic_constants_r2SCAN_GPa": 339, "the_same_from_a_parabola_through_the_path's_first_three_points_r2SCAN_GPa": 327, "structure_r2SCAN": {"cell_ang": [[2.979, -2.788, 0.0], [2.979, 2.788, 0.0], [-2.979, 0.0, 2.788]], "atoms_ang": ["Pt 1.490 -1.394 1.394", "Pt 1.490 1.394 1.394", "Si 0.000 0.000 0.000"]}}, "path_r2SCAN": {"columns": ["strain_percent", "stress_GPa", "energy_meV_per_atom", "volume_change_percent", "strain_along_x_percent", "strain_along_y_percent", "the_Pt–Pt_bond_that_stretches_most_ang"], "rows": ["0.0 | 0.0 | 0.0 | 0.0 | 0.0 | 0.0 | 2.788", "1.0 | 3.2 | 1.5 | 0.4 | -0.6 | 0.0 | 2.816", "1.75 | 5.51 | 4.7 | 0.7 | -1.1 | 0.0 | 2.837", "2.1 | 6.1 | 6.8 | 0.8 | -1.4 | 0.0 | 2.848", "2.5 | 5.55 | 8.9 | 0.7 | -1.9 | 0.1 | 2.858"]}, "tests_of_stability_r2SCAN": {"columns": ["strain_percent", "lowest_phonon", "stiffness_of_the_softest_long_wave_GPa"], "rows": ["2.1 | 2.29 THz at q = (0, 0, 1) | 7.4"]}, "path_PBEsol_strain_percent_and_stress_GPa": "0.0 0.01; 1.0 3.13; 1.38 4.32; 1.75 5.36; 2.1 5.89; 2.3 5.76; 2.5 5.28", "path_RPBE_strain_percent_and_stress_GPa": "0.0 0.0; 1.0 2.85; 1.38 3.9; 1.75 4.77; 2.1 5.15; 2.3 5.1; 2.5 4.72", "at_the_highest_stress_r2SCAN": {"space_group": "Fmmm (69)", "stresses_xx_yy_zz_yz_xz_xy_GPa_tension_positive": [0.0, 0.0, 6.1, 0.0, 0.0, 0.0], "bonds_in_the_cell_with_their_lengths_unstrained_and_here_ang": ["2 Pt–Pt: 2.79 to 2.85", "8 Pt–Si: 2.47 to 2.48", "2 Pt–Pt: 2.79 to 2.79", "2 Pt–Pt: 2.98 to 2.94"], "structure": {"cell_ang": [[2.939, -2.789, 0.0], [2.939, 2.789, 0.0], [-2.939, 0.0, 2.848]], "atoms_ang": ["Pt 1.469 -1.395 1.424", "Pt 1.469 1.395 1.424", "Si 0.000 0.000 0.000"]}}, "run_times": ["r²SCAN relaxation of the crystal, in VASP (3 atoms): 499 s on 16 vCPUs (Intel Xeon).", "r²SCAN relaxations along the path, in VASP (3 atoms): 1,086 s on 16 vCPUs (AMD EPYC).", "r²SCAN single point at the peak, and a trial of moments, in VASP (3 atoms): 302 s on 16 vCPUs (AMD EPYC).", "r²SCAN phonons and stiffness of the unstrained crystal, in VASP (24 atoms): 3,265 s on 32 vCPUs (AMD EPYC).", "r²SCAN phonons and stiffness of the strained crystal, in VASP (24 atoms): 3,536 s on 32 vCPUs (Intel Xeon).", "PBEsol relaxation of the crystal, in VASP (3 atoms): 87 s on 16 vCPUs (AMD EPYC).", "PBEsol relaxations along the path, in VASP (3 atoms): 439 s on 16 vCPUs (AMD EPYC).", "RPBE relaxation of the crystal, in VASP (3 atoms): 82 s on 16 vCPUs (AMD EPYC).", "RPBE relaxations along the path, in VASP (3 atoms): 508 s on 16 vCPUs (AMD EPYC)."]}